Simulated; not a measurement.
{"reaction": "Ru(CH2CHCH2)2(cod) + H → Ru(cyclo[CH2CH2CHCHCH2CHCHCH])(CH2CHCH2)2 + H2", "what": "Abstraction in the gas: H takes H from C.", "abbreviations": {"cod": "1,5-cyclooctadiene, C8H12", "CH2CHCH2": "allyl"}, "about": "One reaction of two uncharged molecules in the gas. The first is a precursor for atomic layer or chemical vapour deposition, a fragment of one or the product of its earlier exchanges, and the other a co-reactant, etchant, by-product or radical that it may meet. Such reactions run where doses overlap, and are only analogues of those on a surface. The reaction was listed by rule, so the same pair may react faster in another way, and its molecules may never have been made. Each is taken as a monomer, though some, such as BH3 and many of Al's, dimerise. Formulas show which atoms are joined, and no multiple bonds.", "method": {"program": "PySCF 2.15.1, in Gaussian basis sets with density fitting. Elements beyond Kr have scalar-relativistic core potentials, and lighter ones no relativity.", "search": "The learned potential OrbMol-v2 searched each molecule's shapes, conformers and spins. It sought the path from random guesses with the bonds half made, and by drawing the free molecules together, and followed each saddle down on both sides. Isomers of one complex are taken to interconvert freely.", "structures": "The lowest few forms of each molecule and the lowest path's saddles were relaxed in ωB97X-D3(BJ), in def2-TZVP with def2-SVP on C and H. So were that path's intermediates, and the reactants' complex and the deepest one where the potential binds them by over 34 kJ/mol, in one whole spin. That functional also gave the harmonic vibrations (by finite differences), the dipoles, the Mayer bond orders and the Hirshfeld charges, whose free atoms are spherical, spin-restricted Hartree–Fock ones.", "energies": "Single points on those structures in def2-TZVPD, with no counterpoise correction. ωB97M-V is the main method, and each molecule has the spin that is lowest in it. Open shells are unrestricted, and so is a singlet saddle, pair's complex or molecule with a partly filled d shell, where ωB97X-D3(BJ) finds that lower. Those states were tested for stability only in that functional, from which the others start. The d⁰ molecules of Cr, Ru and Os were tested too, unless a doubt says otherwise, but are taken as open shells only where all four functionals prefer that by 8 kJ/mol or more, since exact exchange favours it. Other singlet molecules are restricted and untested. r²SCAN has no exact exchange, and usually puts barriers too low. Spin–orbit coupling is left out, but for the levels of free O, OH and halogen atoms, which are from separate first-order PBE0 runs in our DFT code.", "thermal_terms": "Ideal gases at 1 bar, of rigid rotors with unscaled harmonic vibrations, each in one conformer. The entropy of modes under about 100 cm⁻¹ is damped by Grimme's formula. All the methods share these terms.", "rates": "Transition-state theory from the free reactants over each saddle, with Eckart's tunnelling. That is in series with their meeting, as hard spheres 5 Å across, and with the products' parting, by detailed balance with such a meeting (or for a single product, with its falling apart at kT/h). They're forward rates, in the limit of high pressure, with any complex in a steady state. An error of 10 kJ/mol changes one eightfold at 300 °C. The shared entropies' error can be tenfold too, and isn't in the spread."}, "known_errors": ["Against measurements on small molecules, ωB97M-V missed three of our five marks. Its reaction enthalpies are off by 7 kJ/mol on average (8%) in 27 cases with no transition metal, which passed, and by 20 (24%) in 14 with one, which missed. Its 16 rates of abstraction are off threefold on average, which passed. Its 12 other rates are off twentyfold, and their changes between like cases by 106%, which missed. The worst are its only two of transition metals: Ti(NMe2)4 with NH3 is ten million times too slow, for no known reason, and Fe(CO)4 with H2, which changes spin, 20,000 times too fast. Its 20 activation energies are off by 7 kJ/mol (42%), which missed. In that order CCSD(T), which lacks that Ti case, is off by 6%, 16%, elevenfold, eightfold and 21%. Four more cases have no calculated rate. Nearly all the rates are of silanes and germanes, and none is of Mo, W, Ru, Rh or Ir, nor of an exchange between centres, a silylation, an addition to an oxo or a transfer of O.", "In 47 random cases with a rate, most of them small, a separate search from other random starts gave one over ten times higher in 1 (2%), by 300,000 times, and over ten times lower in 2.", "DFT refines only the potential's lowest saddle for a stage, unless that fails. "], "molecules": {"Ru(CH2CHCH2)2(cod)": {"spin": "singlet", "reacting_bonds": ["C–H 1.11 Å, order 0.94"], "charges_e": ["Ru +0.40", "C -0.08"], "dipole_D": 0.11, "symmetry_number": 2}, "H": {"spin": "doublet", "dipole_D": 0.0, "symmetry_number": 1}, "Ru(cyclo[CH2CH2CHCHCH2CHCHCH])(CH2CHCH2)2": {"search": "This form is from a further search, which started from a like molecule's form. It's 1 kJ/mol under the first search's in ωB97M-V, from which the path was sought.", "spin": "doublet", "charges_e": ["Ru +0.39"], "dipole_D": 0.33, "symmetry_number": 1}, "H2": {"spin": "singlet", "reacting_bonds": ["H–H 0.76 Å, order 1.00"], "dipole_D": 0.0, "symmetry_number": 2}}, "reaction_enthalpy_at_298_K_kJ_mol": {"ωB97M-V": -23.7, "PW6B95-D3(BJ)": -38.0, "PBE0-D3(BJ)": -27.9, "r²SCAN-D4": -48.4, "range": "24.7 kJ/mol, 72% of their mean size", "signs": "agree"}, "of_which_zero_point_kJ_mol": -12.8, "reaction_entropy_at_298_K_J_mol_K": 40.8, "ωB97M-V_reaction_free_energy_at_1_bar_kJ_mol": {"100 °C": -38.9, "200 °C": -43.2, "300 °C": -47.6, "400 °C": -52.0}, "paths": [{"whole_spin": "doublet", "tries": 224, "path": "The lowest found. A lower one may exist.", "stages": [{"saddle_between": "the reactants' complex and the products' complex, by descents on the potential, whose saddle is like this one", "imaginary_mode_cm-1": "1330i", "enthalpy_over_the_free_reactants_at_298_K_kJ_mol": {"ωB97M-V": 15.3, "PW6B95-D3(BJ)": 4.3, "PBE0-D3(BJ)": 0.4, "r²SCAN-D4": -17.2, "range": "32.5 kJ/mol, 349% of their mean size", "signs": "differ"}, "of_which_zero_point_kJ_mol": -6.8, "entropy_at_298_K_J_mol_K": -90.2, "parting": ["C–H 1.29 Å, order 0.55"], "forming": ["H–H 1.01 Å, order 0.41"], "charge_on_the_first_reactants_atoms_e": 0.05, "spin_on_them": 0.52, "structure_Å": "Ru 0.00 0.00 0.00; C -1.21 -1.85 0.37; H -0.59 -2.71 0.09; H -1.72 -1.96 1.33; C -1.81 -1.04 -0.61; H -2.71 -0.48 -0.34; C -1.11 -0.65 -1.78; H -1.57 0.10 -2.42; H -0.49 -1.37 -2.32; C 0.12 2.13 -0.66; H 0.20 2.34 -1.73; H 0.86 2.63 -0.04; C -1.16 1.82 -0.16; H -1.99 1.72 -0.87; C -1.34 1.30 1.15; H -0.77 1.71 1.99; H -2.34 0.94 1.42; C 1.51 0.68 1.43; H 1.16 1.60 1.89; C 0.93 -0.51 1.91; H 0.19 -0.42 2.71; C 1.61 -1.83 1.82; H 2.58 -1.82 2.68; H 0.98 -2.65 2.21; C 2.23 -2.15 0.47; H 3.30 -1.87 0.45; H 2.21 -3.24 0.30; C 1.49 -1.46 -0.67; H 0.99 -2.16 -1.35; C 1.82 -0.21 -1.20; H 1.56 -0.02 -2.25; C 2.95 0.65 -0.67; H 3.92 0.24 -1.02; H 2.86 1.65 -1.13; C 2.92 0.77 0.86; H 3.56 0.00 1.32; H 3.36 1.73 1.16; H 3.39 -1.81 3.28"}], "lowest_complexes_found": [{"what": "the reactants' complex", "enthalpy_over_the_free_reactants_at_298_K_kJ_mol": {"ωB97M-V": -61.9, "PW6B95-D3(BJ)": -63.9, "PBE0-D3(BJ)": -68.1, "r²SCAN-D4": -80.0, "range": "18.1 kJ/mol, 26% of their mean size", "signs": "agree"}, "entropy_at_298_K_J_mol_K": -68.6, "parting": ["C–H 1.10 Å, order 0.94"], "forming": ["H–H 2.44 Å, order 0.00"], "other_bonds_between_the_two": ["Ru–H 1.59 Å, order 0.68", "C–H 2.03 Å, order 0.14", "C–H 2.03 Å, order 0.13"], "charge_on_the_first_reactants_atoms_e": 0.03, "spin_on_them": 1.0}]}], "rates": {"°C": [100, 200, 300, 400], "log10_rate_constant_cm3_per_molecule_and_s": {"ωB97M-V": [-12.8, -12.3, -12.0, -11.7], "PW6B95-D3(BJ)": [-11.4, -11.2, -11.0, -10.9], "PBE0-D3(BJ)": [-11.0, -10.8, -10.7, -10.6], "r²SCAN-D4": [-9.0, -9.2, -9.3, -9.4], "range": [3.8, 3.1, 2.7, 2.3]}, "ωB97M-V_log10_chance_per_collision": [-4.1, -3.7, -3.4, -3.2], "ωB97M-V_limited_at_300_°C_by": "a saddle", "ωB97M-V_tunnelling_factor_at_the_highest_saddle": [3.0, 2.0, 1.6, 1.4]}, "run_times": ["search over shapes, conformers and spins, with the learned potential OrbMol-v2, 2 runs (36 to 37 atoms): 225 to 252 s each on 16 vCPUs (AMD EPYC).", "ωB97X-D3(BJ) relaxations and vibrations, and single points in four functionals, in PySCF, 3 runs (36 to 37 atoms): 7,292 to 9,869 s each on 16 vCPUs (AMD EPYC, Intel Xeon).", "ωB97X-D3(BJ) relaxations and vibrations, and single points in four functionals, in PySCF, 2 runs (1 to 2 atoms): 3 to 8 s each on 4 vCPUs (AMD EPYC).", "search over shapes, conformers and spins, with the learned potential OrbMol-v2 (2 atoms): 12 s on 4 vCPUs (Intel Xeon).", "search for a reaction's path, with the learned potential OrbMol-v2, 2 runs (38 atoms): 1,529 to 2,937 s each on 16 vCPUs (AMD EPYC, Intel Xeon).", "ωB97X-D3(BJ) saddle search and vibrations, and single points in four functionals, in PySCF (38 atoms): 9,619 s on 16 vCPUs (Intel Xeon).", "ωB97X-D3(BJ) relaxation of a complex, its vibrations, and single points in four functionals, in PySCF (38 atoms): 14,183 s on 16 vCPUs (AMD EPYC)."]}